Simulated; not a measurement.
{"material": "Pmmn Cu₃Al(001) on P-3m1 SrZn₂P₂(10-11)", "family": "metals on semiconductors and insulators", "design": {"substrate": "SrZn2P2", "film": "Cu3Al", "fit": 1}, "method": "One abrupt interface between two stoichiometric slabs in vacuum, at 0 K, with the film strained to the substrate. Indices are on the axes of each space group's standard setting. Each crystal was relaxed beforehand in r²SCAN+rVV10 in VASP. The learned potential PET-MAD ranked its faces and endings, and with D3 chose the arrangement, and but for magnetic metals and some other magnets set the film's thinning and inner displacements and each slab's far face, which DFT holds as they are. r²SCAN+rVV10 in our DFT code (PAW, 480 eV, dipole correction) relaxed up to 6 Å on each side of the interface, and the same atoms of each slab alone, for up to three pairs of endings. The values are those of the pair with the highest work of separation less the cost of its two cuts, which is the potential's less what the bare slabs gain in DFT. Band edges are those of the unstrained bulk crystals in HSE06, plus any spin–orbit shift from r²SCAN in VASP, lined up by the atoms' potentials in each slab's middle, and followed to the interface along any field there.", "check_against_measurements": {"summary": "The barriers were compared with published measurements on 249 pairs, whatever face was measured and with a pair's two barriers related by its measured gap, and were 0.45 eV off for electrons and 0.53 for holes (root mean square), with the largest misses on wide gaps. Their differences between two substrates under one metal beat predicting none, though for electrons only narrowly without the gaps of over 5 eV, but those between two metals on one substrate didn't: they were 0.44 eV off against 0.38, though 70% of those measured at 0.2 eV or more had the right sign. The works were compared with those of 62 pairs, mostly from liquid drops on ceramics or glass and then raised by 28% (the median by which the solid metals' calculated surface energies exceed their liquids' measured surface tensions), and were 0.76 J/m² too high on average, most of all on nitrides, SiC and diamond, and their differences were worse than predicting none (1.04 against 0.54 J/m²). The dipole is unchecked. Where two metals' barriers were calculated to differ by 0.65 eV or more, the measured difference was typically a third of that, so a ranking of metals is the calculation's, and may not hold in real contacts. The 25 electron barriers that were calculated at 0.6 eV or less, with 1.5 eV or more for holes, were 0.5 eV too low on average. About a fifth of the library was added after this comparison: most of its magnets, ordered alloys and semimetals, every crystal of over 24 atoms, and those with Pr, Nd or a noble gas. Eleven electron barriers with those metals, seven of them Cr's, were then 0.77 eV off, or 0.43 without Cr on BN, which was 2.2 eV too low. Three more were stopped unfinished.", "properties": {"electron barrier": {"bar": "missed, with an error in a change of substrate of 0.63 eV, against a bar of 0.40 and 1.31 for predicting no change", "least_change_taken_as_resolved": "0.65 eV"}, "hole barrier": {"bar": "missed, with an error in a change of substrate of 0.80 eV, against a bar of 0.40 and 1.71 for predicting no change", "least_change_taken_as_resolved": "0.8 eV"}}, "failed": {"a barrier's change between two metals on one substrate": "an error of 0.44 eV, against a bar of 0.40 and 0.38 for predicting no change", "work of separation": "an error in a change of 1.04 J/m², against a bar of 0.45 and 0.54 for predicting no change"}}, "known_limit": "Against measurements of liquid metals on crystals with a gap, this method's works of separation did worse than predicting no change. They are those of ideal, clean faces, and can be many times the measured ones, above all on diamond, SiC and nitrides.", "warnings": ["Nothing tests how far the two crystals would react in time, or whether this interface could be grown. Other faces, endings or oxygen contents can give very different values."], "substrate": {"formula": "SrZn2P2", "space_group": "P-3m1", "lattice_lengths_A": [4.068, 4.068, 7.079], "face": "(10-11)", "cells_in_the_ending": 1, "outer_planes_before_relaxing": "Zn, SrP at 0.8 Å, P at 1.1 Å, Zn at 1.9 Å", "on_the_relaxed_bare_face": "each element's outermost atom lies at a depth of 0.0 Å for Zn, 0.1 Å for P and 0.3 Å for Sr", "hse06_gap_eV": 1.45, "r2scan_rvv10_gap_without_spin_orbit_coupling_eV": 1.05, "spin_orbit_coupling_included": true, "bare_ionisation_energy_eV": 3.99, "bare_electron_affinity_eV": 2.54}, "film": {"formula": "Cu3Al", "space_group": "Pmmn", "lattice_lengths_A": [4.175, 5.096, 4.498], "face": "(001)", "cells_in_the_ending": 1, "outer_planes_before_relaxing": "Cu₂, CuAl at 0.8 Å, CuAl at 2.3 Å", "on_the_relaxed_bare_face": "each element's outermost atom lies at a depth of 0.0 Å for Cu and 0.5 Å for Al", "note": "The lattice lengths are the unstrained crystal's, and the bare levels the strained film's.", "bare_work_function_eV": 4.88}, "fit": "3 cells of Cu₃Al(001) on 2 of SrZn₂P₂(10-11), with [100] along [1-210], in 64.3 Å² and 142 atoms; the film is strained by +3.4% and −2.6% in the plane and −0.6% along its normal", "values": {"electron_barrier_eV": 1.0, "hole_barrier_eV": 0.45, "work_of_separation_J_per_m2": 1.19, "shortest_distance_across_A": 2.42, "interface_dipole_eV": 1.35}, "standard_errors": {}, "definitions": {"electron_barrier_eV": "The substrate's conduction edge less the Fermi level.", "hole_barrier_eV": "The Fermi level less the substrate's valence edge.", "work_of_separation_J_per_m2": "The energy to part the interface into two relaxed slabs, with the film still strained.", "shortest_distance_across_A": "The shortest distance between an atom of the substrate and one of the film.", "interface_dipole_eV": "How far joining raises the film's levels against the substrate's, from where a common vacuum level puts them."}, "search": ["the learned potential PET-MAD, with D3's dispersion, relaxed 32 placings of 2 pairs of endings, and has a work of separation of 1.51 J/m² for this one", "SrZn₂P₂ ends, before relaxing and in one cell of its face, in Zn, SrP at 0.8 Å, P at 1.1 Å, Zn at 1.9 Å", "Cu₃Al ends, before relaxing and in one cell of its face, in Cu₂, CuAl at 0.8 Å, CuAl at 2.3 Å"], "other_endings": ["in the same DFT with Cu₃Al ending in CuAl, Cu₂ at 0.8 Å, Cu₂ at 2.2 Å, which ranks 0.06 J/m² behind: electron barrier 0.95 eV, hole barrier 0.49 eV, dipole +1.08 eV and work of separation 1.14 J/m², with a bare work function of 4.57 eV for Cu₃Al and Cu–Zn nearest across (its joined cell's furthest atom, of Zn, moved 0.42 Å)"], "bonding": "shortest distance across 2.42 Å (Cu–P, the film's atom first); contacts within 1.17 times their covalent radii and 0.7 Å of both atoms' shortest: Cu–P 6.2 per nm² at 2.42–2.52 Å, Cu–Zn 7.8 per nm² at 2.47–2.58 Å, Al–Zn 1.6 per nm² at 2.76 Å, Cu–Sr 6.2 per nm² at 2.95–3.56 Å, Al–Sr 3.1 per nm² at 3.43–3.63 Å", "structure": {"cell_A": [[4.068, 0.0, 0.0], [0.0, 15.815, 0.0], [0.0, 0.0, 48.0]], "symbols": "Zn P Sr P Zn Zn P Sr P Zn Zn P Sr P Zn Zn P Sr P Zn Zn P Sr P Zn Zn P Sr P Zn Zn P Sr P Zn Zn P Sr P Zn Zn P Sr P Zn Zn P Sr P Zn Zn P Sr P Zn Zn P Sr P Zn Zn P Sr P Zn Zn P Sr P Zn Cu Cu Cu Al Al Cu Cu Cu Cu Cu Cu Al Al Cu Cu Cu Cu Cu Cu Al Al Cu Cu Cu Cu Cu Cu Al Al Cu Cu Cu Cu Cu Cu Al Al Cu Cu Cu Cu Cu Cu Al Al Cu Cu Cu Cu Cu Cu Al Al Cu Cu Cu Cu Cu Cu Al Al Cu Cu Cu Cu Cu Cu Al Al Cu Cu Cu", "substrate_atoms": 70, "positions_from_the_learned_potential_A": [[4.07, 2.96, 7.34], [2.03, 4.12, 7.52], [4.06, 6.36, 7.67], [4.06, 0.69, 7.88], [2.03, 1.74, 8.77], [2.03, 4.53, 9.95], [4.07, 5.69, 10.67], [4.06, 0.04, 10.89], [2.03, 2.31, 11.1], [0.0, 3.45, 11.81], [4.07, 6.15, 13.09], [2.03, 7.27, 13.85], [2.03, 1.63, 14.03], [4.07, 3.9, 14.21], [2.03, 5.02, 14.97], [2.03, 7.72, 16.25], [2.03, 0.93, 17.0], [0.0, 3.2, 17.18], [2.03, 5.47, 17.37], [0.0, 6.59, 18.12], [2.03, 1.38, 19.4], [0.0, 2.5, 20.16], [2.03, 4.77, 20.34], [4.07, 7.04, 20.52], [0.0, 0.25, 21.27], [4.06, 2.94, 22.55], [1.99, 4.08, 23.29], [4.01, 6.34, 23.51], [0.08, 0.69, 23.66], [2.13, 1.83, 24.34], [1.98, 4.63, 25.67], [3.9, 5.75, 26.54], [0.18, 0.1, 26.69], [2.18, 2.36, 26.7], [0.17, 3.48, 27.22], [2.03, 10.87, 7.34], [4.07, 12.03, 7.52], [2.03, 14.27, 7.67], [2.03, 8.6, 7.88], [4.07, 9.64, 8.77], [0.0, 12.44, 9.95], [2.03, 13.6, 10.67], [2.03, 7.95, 10.89], [4.07, 10.22, 11.1], [2.03, 11.36, 11.81], [2.03, 14.05, 13.09], [0.0, 15.17, 13.85], [0.0, 9.54, 14.03], [2.03, 11.81, 14.21], [0.0, 12.93, 14.97], [4.07, 15.62, 16.25], [0.0, 8.84, 17.0], [2.03, 11.11, 17.18], [4.07, 13.38, 17.37], [2.03, 14.5, 18.12], [4.07, 9.29, 19.4], [2.03, 10.41, 20.16], [0.0, 12.68, 20.34], [2.03, 14.95, 20.52], [2.03, 8.16, 21.27], [2.05, 10.85, 22.55], [0.05, 11.99, 23.29], [2.1, 14.24, 23.52], [1.95, 8.6, 23.66], [3.98, 9.74, 24.33], [0.07, 12.52, 25.69], [2.2, 13.64, 26.55], [1.85, 8.0, 26.68], [3.88, 10.28, 26.68], [1.78, 11.39, 27.38], [1.09, 12.97, 40.66], [1.09, 10.31, 40.66], [3.12, 14.27, 40.09], [3.12, 11.64, 40.17], [1.09, 14.27, 38.52], [1.09, 11.64, 38.52], [3.13, 12.94, 37.87], [3.13, 10.33, 37.87], [1.09, 12.95, 36.36], [1.09, 10.32, 36.36], [3.13, 14.27, 35.68], [3.13, 11.64, 35.67], [1.09, 14.27, 34.18], [1.09, 11.64, 34.17], [3.12, 12.94, 33.49], [3.13, 10.33, 33.49], [1.08, 12.93, 32.0], [1.12, 10.35, 32.0], [3.07, 14.22, 31.34], [3.14, 11.65, 31.21], [0.98, 14.23, 29.77], [1.11, 11.65, 29.78], [3.0, 13.05, 28.87], [3.23, 10.24, 29.01], [1.09, 7.7, 40.66], [1.09, 5.03, 40.66], [3.12, 9.0, 40.09], [3.12, 6.37, 40.17], [1.09, 9.0, 38.52], [1.09, 6.37, 38.52], [3.13, 7.67, 37.87], [3.13, 5.06, 37.87], [1.09, 7.68, 36.36], [1.09, 5.05, 36.36], [3.13, 9.0, 35.68], [3.13, 6.37, 35.67], [1.09, 9.0, 34.18], [1.09, 6.37, 34.17], [3.14, 7.68, 33.48], [3.13, 5.03, 33.47], [1.13, 7.68, 31.99], [1.1, 5.03, 31.99], [3.18, 9.05, 31.35], [3.17, 6.31, 31.3], [1.2, 9.03, 29.83], [1.21, 6.37, 29.76], [3.27, 7.7, 29.29], [3.24, 5.15, 28.86], [1.09, 2.42, 40.66], [1.09, 15.58, 40.66], [3.12, 3.73, 40.09], [3.12, 1.09, 40.17], [1.09, 3.73, 38.52], [1.09, 1.09, 38.52], [3.13, 2.4, 37.87], [3.13, 15.61, 37.87], [1.09, 2.41, 36.36], [1.09, 15.6, 36.36], [3.13, 3.73, 35.68], [3.13, 1.1, 35.67], [1.09, 3.73, 34.18], [1.09, 1.1, 34.17], [3.12, 2.43, 33.48], [3.11, 15.59, 33.49], [1.07, 2.44, 31.98], [1.06, 15.58, 31.98], [3.11, 3.74, 31.21], [3.08, 1.14, 31.32], [1.08, 3.77, 29.76], [1.0, 1.09, 29.78], [3.02, 2.35, 29.03], [3.0, 15.57, 29.32]], "relaxed_positions_A": [[4.07, 2.96, 7.34], [2.03, 4.12, 7.52], [4.06, 6.36, 7.67], [4.06, 0.69, 7.88], [2.03, 1.74, 8.77], [2.03, 4.53, 9.95], [4.07, 5.69, 10.67], [4.06, 0.04, 10.89], [2.03, 2.31, 11.1], [0.0, 3.45, 11.81], [4.07, 6.15, 13.09], [2.03, 7.27, 13.85], [2.03, 1.63, 14.03], [4.07, 3.9, 14.21], [2.03, 5.02, 14.97], [2.03, 7.72, 16.25], [2.03, 0.93, 17.0], [0.0, 3.2, 17.18], [2.03, 5.47, 17.37], [0.0, 6.59, 18.12], [2.03, 1.38, 19.4], [0.0, 2.5, 20.16], [2.03, 4.77, 20.34], [4.07, 7.04, 20.52], [0.0, 0.25, 21.27], [4.05, 2.95, 22.54], [1.99, 4.07, 23.27], [4.01, 6.35, 23.5], [0.08, 0.69, 23.66], [2.13, 1.82, 24.33], [1.95, 4.61, 25.63], [3.86, 5.72, 26.51], [0.21, 0.09, 26.72], [2.18, 2.35, 26.71], [0.16, 3.48, 27.23], [2.03, 10.87, 7.34], [4.07, 12.03, 7.52], [2.03, 14.27, 7.67], [2.03, 8.6, 7.88], [4.07, 9.64, 8.77], [0.0, 12.44, 9.95], [2.03, 13.6, 10.67], [2.03, 7.95, 10.89], [4.07, 10.22, 11.1], [2.03, 11.36, 11.81], [2.03, 14.05, 13.09], [0.0, 15.17, 13.85], [0.0, 9.54, 14.03], [2.03, 11.81, 14.21], [0.0, 12.93, 14.97], [4.07, 15.62, 16.25], [0.0, 8.84, 17.0], [2.03, 11.11, 17.18], [4.07, 13.38, 17.37], [2.03, 14.5, 18.12], [4.07, 9.29, 19.4], [2.03, 10.41, 20.16], [0.0, 12.68, 20.34], [2.03, 14.95, 20.52], [2.03, 8.16, 21.27], [2.05, 10.85, 22.55], [0.05, 11.98, 23.29], [2.1, 14.25, 23.52], [1.95, 8.6, 23.66], [3.97, 9.71, 24.33], [0.08, 12.5, 25.67], [2.24, 13.62, 26.55], [1.82, 7.98, 26.71], [3.88, 10.25, 26.69], [1.79, 11.37, 27.39], [1.09, 12.99, 40.8], [1.09, 10.33, 40.8], [3.13, 14.29, 40.23], [3.12, 11.66, 40.32], [1.09, 14.3, 38.67], [1.09, 11.66, 38.66], [3.13, 12.96, 38.01], [3.13, 10.36, 38.01], [1.09, 12.97, 36.5], [1.09, 10.35, 36.5], [3.13, 14.3, 35.83], [3.13, 11.66, 35.82], [1.09, 14.3, 34.32], [1.09, 11.66, 34.31], [3.12, 12.96, 33.58], [3.14, 10.36, 33.58], [1.07, 12.95, 32.1], [1.13, 10.38, 32.1], [3.06, 14.26, 31.43], [3.14, 11.68, 31.23], [0.96, 14.26, 29.87], [1.11, 11.67, 29.82], [2.97, 13.08, 28.9], [3.26, 10.27, 29.03], [1.09, 7.72, 40.8], [1.09, 5.06, 40.8], [3.13, 9.02, 40.23], [3.12, 6.39, 40.32], [1.09, 9.02, 38.67], [1.09, 6.39, 38.66], [3.13, 7.69, 38.01], [3.13, 5.08, 38.01], [1.09, 7.7, 36.5], [1.09, 5.07, 36.5], [3.13, 9.03, 35.83], [3.13, 6.39, 35.82], [1.09, 9.02, 34.32], [1.09, 6.39, 34.31], [3.15, 7.7, 33.58], [3.13, 5.05, 33.56], [1.14, 7.7, 32.11], [1.11, 5.06, 32.09], [3.2, 9.07, 31.43], [3.19, 6.34, 31.35], [1.21, 9.04, 29.91], [1.23, 6.41, 29.85], [3.27, 7.73, 29.33], [3.28, 5.21, 28.89], [1.09, 2.45, 40.8], [1.09, 15.6, 40.8], [3.13, 3.75, 40.23], [3.12, 1.12, 40.32], [1.09, 3.75, 38.67], [1.09, 1.12, 38.66], [3.13, 2.42, 38.01], [3.13, 15.63, 38.01], [1.09, 2.43, 36.5], [1.09, 15.62, 36.5], [3.13, 3.75, 35.83], [3.13, 1.12, 35.82], [1.09, 3.75, 34.32], [1.09, 1.12, 34.31], [3.12, 2.45, 33.57], [3.11, 15.62, 33.59], [1.07, 2.46, 32.07], [1.04, 15.61, 32.11], [3.11, 3.76, 31.26], [3.07, 1.15, 31.37], [1.08, 3.8, 29.81], [0.98, 1.09, 29.87], [3.0, 2.35, 29.05], [2.99, 15.58, 29.36]], "largest_force_eV_per_A": 0.017}, "run_times": ["structure search with the learned potential PET-MAD and D3 (142 atoms): 236 s on 16 vCPUs (AMD EPYC).", "r²SCAN+rVV10 potentials and edges of a bulk crystal in our DFT code (5 atoms): 5 s on 16 vCPUs (AMD EPYC).", "HSE06 band edges of a bulk crystal in our DFT code (5 atoms): 10 s on 16 vCPUs (Intel Xeon).", "r²SCAN+rVV10 relaxation of a slab in our DFT code, 5 runs (70 to 142 atoms): 92 to 939 s each on 16 vCPUs (Intel Xeon).", "r²SCAN+rVV10 single point of a slab in our DFT code, 5 runs (70 to 142 atoms): 66 to 509 s each on 16 vCPUs (Intel Xeon)."]}